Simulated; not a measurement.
{"material": "Pm-3m RuAl(110) on F-43m BN(110)", "family": "metals on semiconductors and insulators", "design": {"substrate": "BN F-43m", "film": "RuAl", "fit": 1}, "method": "One abrupt interface between two stoichiometric slabs in vacuum, at 0 K, with the film strained to the substrate. Indices are on the axes of each space group's standard setting. Each crystal was relaxed beforehand in r²SCAN+rVV10 in VASP. The learned potential PET-MAD ranked its faces and endings, and with D3 chose the arrangement, and but for magnetic metals and some other magnets set the film's thinning and inner displacements and each slab's far face, which DFT holds as they are. r²SCAN+rVV10 in our DFT code (PAW, 480 eV, dipole correction) relaxed up to 6 Å on each side of the interface, and the same atoms of each slab alone, for up to three pairs of endings. The values are those of the pair with the highest work of separation less the cost of its two cuts, which is the potential's less what the bare slabs gain in DFT. Band edges are those of the unstrained bulk crystals in HSE06, plus any spin–orbit shift from r²SCAN in VASP, lined up by the atoms' potentials in each slab's middle, and followed to the interface along any field there.", "check_against_measurements": {"summary": "The barriers were compared with published measurements on 249 pairs, whatever face was measured and with a pair's two barriers related by its measured gap, and were 0.45 eV off for electrons and 0.53 for holes (root mean square), with the largest misses on wide gaps. Their differences between two substrates under one metal beat predicting none, though for electrons only narrowly without the gaps of over 5 eV, but those between two metals on one substrate didn't: they were 0.44 eV off against 0.38, though 70% of those measured at 0.2 eV or more had the right sign. The works were compared with those of 62 pairs, mostly from liquid drops on ceramics or glass and then raised by 28% (the median by which the solid metals' calculated surface energies exceed their liquids' measured surface tensions), and were 0.76 J/m² too high on average, most of all on nitrides, SiC and diamond, and their differences were worse than predicting none (1.04 against 0.54 J/m²). The dipole is unchecked. Where two metals' barriers were calculated to differ by 0.65 eV or more, the measured difference was typically a third of that, so a ranking of metals is the calculation's, and may not hold in real contacts. The 25 electron barriers that were calculated at 0.6 eV or less, with 1.5 eV or more for holes, were 0.5 eV too low on average. About a fifth of the library was added after this comparison: most of its magnets, ordered alloys and semimetals, every crystal of over 24 atoms, and those with Pr, Nd or a noble gas. Eleven electron barriers with those metals, seven of them Cr's, were then 0.77 eV off, or 0.43 without Cr on BN, which was 2.2 eV too low. Three more were stopped unfinished.", "properties": {"electron barrier": {"bar": "missed, with an error in a change of substrate of 0.63 eV, against a bar of 0.40 and 1.31 for predicting no change", "least_change_taken_as_resolved": "0.65 eV"}, "hole barrier": {"bar": "missed, with an error in a change of substrate of 0.80 eV, against a bar of 0.40 and 1.71 for predicting no change", "least_change_taken_as_resolved": "0.8 eV"}}, "failed": {"a barrier's change between two metals on one substrate": "an error of 0.44 eV, against a bar of 0.40 and 0.38 for predicting no change", "work of separation": "an error in a change of 1.04 J/m², against a bar of 0.45 and 0.54 for predicting no change"}}, "known_limit": "Against measurements of liquid metals on crystals with a gap, this method's works of separation did worse than predicting no change. They are those of ideal, clean faces, and can be many times the measured ones, above all on diamond, SiC and nitrides. Our DFT code often warns that a k-mesh, which is shifted off Γ, lacks the crystal's symmetry. For 107 bulk crystals with that warning, the HSE06 gaps were within 0.1 eV of VASP's. Its effect on the slabs is untested.", "warnings": ["Nothing tests how far the two crystals would react in time, or whether this interface could be grown. Other faces, endings or oxygen contents can give very different values."], "substrate": {"formula": "BN", "space_group": "F-43m", "lattice_lengths_A": [3.611, 3.611, 3.611], "face": "(110)", "cells_in_the_ending": 1, "outer_planes_before_relaxing": "BN, BN at 1.3 Å, BN at 2.6 Å", "on_the_relaxed_bare_face": "each element's outermost atom lies at a depth of 0.0 Å for N and 0.2 Å for B", "hse06_gap_eV": 5.79, "r2scan_rvv10_gap_without_spin_orbit_coupling_eV": 4.96, "spin_orbit_coupling_included": false, "bare_ionisation_energy_eV": 7.96, "bare_electron_affinity_eV": 2.17}, "film": {"formula": "RuAl", "space_group": "Pm-3m", "lattice_lengths_A": [2.979, 2.979, 2.979], "face": "(110)", "cells_in_the_ending": 1, "outer_planes_before_relaxing": "RuAl, RuAl at 2.1 Å", "on_the_relaxed_bare_face": "each element's outermost atom lies at a depth of 0.0 Å for Ru and 0.0 Å for Al", "note": "The lattice lengths are the unstrained crystal's, and the bare levels the strained film's.", "bare_work_function_eV": 4.85}, "fit": "3 cells of RuAl(110) on 4 of BN(110), with [1-11] along [1-10], in 36.9 Å² and 124 atoms; the film is strained by −1.0% and −1.0% in the plane and +0.9% along its normal", "values": {"electron_barrier_eV": 3.32, "hole_barrier_eV": 2.48, "work_of_separation_J_per_m2": 2.2, "shortest_distance_across_A": 2.11, "interface_dipole_eV": -0.64}, "standard_errors": {}, "definitions": {"electron_barrier_eV": "The substrate's conduction edge less the Fermi level.", "hole_barrier_eV": "The Fermi level less the substrate's valence edge.", "work_of_separation_J_per_m2": "The energy to part the interface into two relaxed slabs, with the film still strained.", "shortest_distance_across_A": "The shortest distance between an atom of the substrate and one of the film.", "interface_dipole_eV": "How far joining raises the film's levels against the substrate's, from where a common vacuum level puts them."}, "search": ["the learned potential PET-MAD, with D3's dispersion, relaxed 32 placings, and has a work of separation of 2.45 J/m² for this one", "BN ends, before relaxing and in one cell of its face, in BN, BN at 1.3 Å, BN at 2.6 Å", "RuAl ends, before relaxing and in one cell of its face, in RuAl, RuAl at 2.1 Å"], "other_endings": [], "bonding": "shortest distance across 2.11 Å (Ru–N, the film's atom first); contacts within 1.17 times their covalent radii and 0.7 Å of both atoms' shortest: Ru–N 10.8 per nm² at 2.11–2.40 Å, Ru–B 10.8 per nm² at 2.19–2.44 Å, Al–N 2.7 per nm² at 2.21 Å, Al–B 5.4 per nm² at 2.37–2.39 Å", "structure": {"cell_A": [[5.106, 0.0, 0.0], [0.0, 7.221, 0.0], [0.0, 0.0, 38.4]], "symbols": "B N B N B N B N B N B N B N B N B N B N B N B N B N B N B N B N B N B N B N B N B N B N B N B N B N B N B N B N B N B N B N B N B N B N B N B N B N B N B N B N B N B N B N B N Ru Al Ru Al Ru Al Ru Al Ru Al Ru Al Ru Al Ru Al Ru Al Ru Al Ru Al Ru Al Ru Al Ru Al Ru Al Ru Al Ru Al Ru Al", "substrate_atoms": 88, "positions_from_the_learned_potential_A": [[5.11, 3.42, 6.82], [1.28, 2.76, 6.6], [1.28, 1.8, 7.83], [5.11, 0.92, 7.84], [0.0, 7.22, 9.17], [1.28, 2.71, 9.15], [1.28, 1.81, 10.42], [0.0, 0.9, 10.42], [0.0, 3.61, 11.7], [1.28, 2.71, 11.7], [1.28, 1.81, 12.97], [0.0, 0.9, 12.97], [0.0, 0.0, 14.25], [1.28, 2.71, 14.25], [1.28, 1.81, 15.53], [0.0, 0.9, 15.53], [5.11, 7.22, 16.79], [1.28, 2.7, 16.79], [1.27, 1.79, 18.08], [5.1, 0.92, 18.07], [5.07, 0.02, 19.35], [1.28, 2.75, 19.24], [5.11, 7.03, 6.82], [1.28, 6.38, 6.6], [1.28, 5.41, 7.83], [5.11, 4.53, 7.84], [0.0, 3.61, 9.17], [1.28, 6.32, 9.15], [1.28, 5.42, 10.42], [0.0, 4.51, 10.42], [0.0, 7.22, 11.7], [1.28, 6.32, 11.7], [1.28, 5.42, 12.97], [0.0, 4.51, 12.97], [0.0, 3.61, 14.25], [1.28, 6.32, 14.25], [1.28, 5.42, 15.53], [0.0, 4.51, 15.53], [0.0, 3.61, 16.79], [1.28, 6.32, 16.81], [1.27, 5.41, 18.09], [5.1, 4.53, 18.08], [0.02, 3.54, 19.26], [1.28, 6.36, 19.34], [2.55, 3.42, 6.82], [3.83, 2.76, 6.6], [3.83, 1.8, 7.83], [2.55, 0.92, 7.84], [2.55, 7.22, 9.17], [3.83, 2.71, 9.15], [3.83, 1.81, 10.42], [2.55, 0.9, 10.42], [2.55, 3.61, 11.7], [3.83, 2.71, 11.7], [3.83, 1.81, 12.97], [2.55, 0.9, 12.97], [2.55, 0.0, 14.25], [3.83, 2.71, 14.25], [3.83, 1.81, 15.53], [2.55, 0.9, 15.53], [2.56, 7.22, 16.78], [3.83, 2.71, 16.8], [3.83, 1.81, 18.08], [2.56, 0.93, 18.08], [2.57, 7.12, 19.18], [3.84, 2.72, 19.36], [2.55, 7.03, 6.82], [3.83, 6.38, 6.6], [3.83, 5.41, 7.83], [2.55, 4.53, 7.84], [2.55, 3.61, 9.17], [3.83, 6.32, 9.15], [3.83, 5.42, 10.42], [2.55, 4.51, 10.42], [2.55, 7.22, 11.7], [3.83, 6.32, 11.7], [3.83, 5.42, 12.97], [2.55, 4.51, 12.97], [2.55, 3.61, 14.25], [3.83, 6.32, 14.25], [3.83, 5.42, 15.53], [2.55, 4.51, 15.53], [2.55, 3.61, 16.79], [3.83, 6.32, 16.79], [3.83, 5.39, 18.05], [2.56, 4.53, 18.08], [2.52, 3.53, 19.25], [3.82, 6.32, 19.25], [4.44, 4.78, 31.8], [3.58, 7.18, 31.76], [2.73, 5.98, 29.67], [0.18, 5.98, 29.7], [4.43, 4.78, 27.59], [3.58, 7.18, 27.57], [2.73, 5.99, 25.46], [0.18, 5.98, 25.47], [4.44, 4.78, 23.34], [3.58, 7.19, 23.3], [2.7, 6.0, 21.04], [0.18, 5.93, 21.3], [1.03, 7.18, 31.8], [0.18, 2.37, 31.76], [4.43, 1.17, 29.67], [1.88, 1.17, 29.7], [1.03, 7.18, 27.59], [0.18, 2.37, 27.57], [4.43, 1.16, 25.47], [1.87, 1.16, 25.47], [1.02, 7.17, 23.35], [0.17, 2.36, 23.35], [4.44, 1.18, 21.15], [1.86, 1.17, 21.42], [2.73, 2.37, 31.8], [1.88, 4.78, 31.76], [1.03, 3.57, 29.67], [3.58, 3.57, 29.7], [2.73, 2.37, 27.59], [1.88, 4.78, 27.57], [1.02, 3.58, 25.47], [3.59, 3.58, 25.48], [2.73, 2.38, 23.4], [1.89, 4.78, 23.35], [1.1, 3.52, 21.17], [3.64, 3.56, 21.36]], "relaxed_positions_A": [[5.11, 3.42, 6.82], [1.28, 2.76, 6.6], [1.28, 1.8, 7.83], [5.11, 0.92, 7.84], [0.0, 7.22, 9.17], [1.28, 2.71, 9.15], [1.28, 1.81, 10.42], [0.0, 0.9, 10.42], [0.0, 3.61, 11.7], [1.28, 2.71, 11.7], [1.28, 1.81, 12.97], [0.0, 0.9, 12.97], [0.0, 0.0, 14.25], [1.28, 2.71, 14.25], [1.28, 1.81, 15.53], [0.0, 0.9, 15.53], [5.1, 7.22, 16.8], [1.28, 2.7, 16.8], [1.27, 1.78, 18.09], [5.1, 0.91, 18.07], [5.07, 0.01, 19.34], [1.29, 2.75, 19.27], [5.11, 7.03, 6.82], [1.28, 6.38, 6.6], [1.28, 5.41, 7.83], [5.11, 4.53, 7.84], [0.0, 3.61, 9.17], [1.28, 6.32, 9.15], [1.28, 5.42, 10.42], [0.0, 4.51, 10.42], [0.0, 7.22, 11.7], [1.28, 6.32, 11.7], [1.28, 5.42, 12.97], [0.0, 4.51, 12.97], [0.0, 3.61, 14.25], [1.28, 6.32, 14.25], [1.28, 5.42, 15.53], [0.0, 4.51, 15.53], [0.0, 3.61, 16.8], [1.28, 6.32, 16.81], [1.27, 5.41, 18.11], [5.11, 4.52, 18.09], [0.02, 3.54, 19.28], [1.29, 6.37, 19.34], [2.55, 3.42, 6.82], [3.83, 2.76, 6.6], [3.83, 1.8, 7.83], [2.55, 0.92, 7.84], [2.55, 7.22, 9.17], [3.83, 2.71, 9.15], [3.83, 1.81, 10.42], [2.55, 0.9, 10.42], [2.55, 3.61, 11.7], [3.83, 2.71, 11.7], [3.83, 1.81, 12.97], [2.55, 0.9, 12.97], [2.55, 0.0, 14.25], [3.83, 2.71, 14.25], [3.83, 1.81, 15.53], [2.55, 0.9, 15.53], [2.56, 7.21, 16.79], [3.83, 2.71, 16.8], [3.83, 1.8, 18.09], [2.56, 0.93, 18.08], [2.58, 7.15, 19.23], [3.84, 2.71, 19.36], [2.55, 7.03, 6.82], [3.83, 6.38, 6.6], [3.83, 5.41, 7.83], [2.55, 4.53, 7.84], [2.55, 3.61, 9.17], [3.83, 6.32, 9.15], [3.83, 5.42, 10.42], [2.55, 4.51, 10.42], [2.55, 7.22, 11.7], [3.83, 6.32, 11.7], [3.83, 5.42, 12.97], [2.55, 4.51, 12.97], [2.55, 3.61, 14.25], [3.83, 6.32, 14.25], [3.83, 5.42, 15.53], [2.55, 4.51, 15.53], [2.55, 3.61, 16.8], [3.83, 6.32, 16.79], [3.83, 5.39, 18.08], [2.56, 4.52, 18.09], [2.53, 3.53, 19.26], [3.83, 6.32, 19.26], [4.44, 4.78, 31.84], [3.58, 7.19, 31.81], [2.73, 5.98, 29.72], [0.18, 5.98, 29.74], [4.43, 4.78, 27.63], [3.58, 7.19, 27.61], [2.74, 6.0, 25.48], [0.18, 5.98, 25.5], [4.44, 4.79, 23.38], [3.57, 7.18, 23.28], [2.7, 5.98, 21.08], [0.17, 5.94, 21.31], [1.03, 7.19, 31.84], [0.18, 2.38, 31.81], [4.43, 1.17, 29.72], [1.88, 1.17, 29.74], [1.03, 7.19, 27.63], [0.18, 2.37, 27.61], [4.41, 1.16, 25.48], [1.85, 1.16, 25.52], [1.01, 7.18, 23.37], [0.17, 2.36, 23.36], [4.42, 1.22, 21.15], [1.86, 1.17, 21.41], [2.73, 2.38, 31.84], [1.88, 4.78, 31.81], [1.03, 3.58, 29.72], [3.58, 3.58, 29.74], [2.73, 2.37, 27.63], [1.88, 4.78, 27.61], [1.04, 3.58, 25.49], [3.6, 3.59, 25.52], [2.73, 2.38, 23.44], [1.89, 4.8, 23.36], [1.07, 3.52, 21.22], [3.63, 3.59, 21.38]], "largest_force_eV_per_A": 0.052}, "run_times": ["structure search with the learned potential PET-MAD and D3 (124 atoms): 361 s on 16 vCPUs (AMD EPYC).", "r²SCAN+rVV10 potentials and edges of a bulk crystal in our DFT code (2 atoms): 5 s on 16 vCPUs (AMD EPYC).", "HSE06 band edges of a bulk crystal in our DFT code (2 atoms): 6 s on 16 vCPUs (AMD EPYC).", "r²SCAN+rVV10 relaxation of a slab in our DFT code, 3 runs (36 to 124 atoms): 58 to 144 s each on 16 vCPUs (Intel Xeon).", "r²SCAN+rVV10 single point of a slab in our DFT code, 3 runs (36 to 124 atoms): 36 to 199 s each on 16 vCPUs (AMD EPYC, Intel Xeon)."]}